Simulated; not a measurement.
{"formula": "Sr2RhZrO6", "space_group": "P-1", "property": "lattice thermal conductivity", "of": {"temperature_K": 300}, "method": {"name": "harmonic phonons by finite displacements in r²SCAN", "program": "Our DFT code for the forces and phonopy 4.13 for the interpolation, with our own scripts for the force constants and sums", "known_error": "In our tests of r²SCAN, 11 of 136 crystals with a measured structure had an imaginary mode, and in 7 crystals whose lowest mode was at 20i to 73i cm⁻¹, VASP's lay within 9 cm⁻¹ of it."}, "notes": ["The electrons are smeared by 0.15 eV, which weakens any anomaly that comes from the Fermi surface.", "The k-points can move a metal's low modes far: in our tests a denser mesh raised one by half in one metal, and made a large imaginary one real in another.", "The spectrum is that of this magnetic state, and weak moments that the real metal lacks could hide an instability.", "Wavevectors q are in the reciprocal axes of the conventional cell.", "The remaining notes are on the crystal's structure and ground state.", "The crystal's structure is within 0.1 Å of space group C2/m.", "Without a U, r²SCAN can turn an insulating oxide or halide with moments into a metal.", "r²SCAN can give a metal moments that are too large, or that the real one lacks, and can choose the wrong order."], "caution": "Some of these results are doubtful; see the notes after them.", "structure": {"cell": {"a": 5.666, "b": 5.664, "c": 5.673, "alpha": 60.14, "beta": 60.51, "gamma": 59.95}, "sites": [["Sr", "2i", 0.2526, 0.2508, 0.2449], ["Rh", "1a", 0, 0, 0], ["Zr", "1h", 0.5, 0.5, 0.5], ["O", "2i", 0.1886, 0.7594, 0.3001], ["O", "2i", 0.2754, 0.7236, 0.7868], ["O", "2i", 0.2726, 0.2174, 0.7826]], "relaxed_in": "r²SCAN", "starting_structure": "a guess, made by putting other elements into another crystal's structure, and relaxing or resizing it with learned potentials"}, "values": {"conductivity_W_per_m_K": null}, "ground_state": {"method": "r²SCAN", "program": "our DFT code", "energy_above_hull_meV_per_atom": 0, "magnetic_order": "ferromagnetic"}, "notes_on_the_results": {"notes": ["No conductivity was calculated, since the Boltzmann equation needs every phonon to be real.", "There are imaginary modes at 1 of the 8 wavevectors that were calculated. The lowest calculated mode is 45i cm⁻¹ at q = (1/2, 0, 1/2). It has 62% of its kinetic energy on O and 38% on Sr. O moves furthest. So in r²SCAN the crystal would distort at 0 K, but that functional can invent such a mode in a magnetic metal. In our test it gave a stable ferromagnet (hcp Co) a mode of about 250i cm⁻¹ in two codes, where PBEsol has a real one at 266 cm⁻¹.", "The remaining notes are on the crystal's structure and ground state.", "The ground state leaves out spin–orbit coupling, which is strong on Rh, and can change or remove the moments, and with them the order and any gap."]}, "run_times": {"this_property": ["Our DFT code, r²SCAN single point, 170 runs (spin-polarised): from 19 s (10 atoms, 8×8×8 k-mesh) to 4.4 min (20 atoms, 840 k-points) on 16 vCPUs, summing to 3.3 h.", "phonopy, phonon spectrum and thermal properties from given force constants (10 atoms): 2 s on 4 vCPUs (Intel Xeon).", "phonopy, phonon density of states from given force constants (10 atoms): 2 s on 4 vCPUs (Intel Xeon).", "Together these used 53 vCPU-hours."]}}